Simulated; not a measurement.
{"material": "Imma BaPbO₃(121) on R-3m KLuS₂(10-14)", "family": "junctions of semiconductors and insulators", "design": {"substrate": "KLuS2", "film": "BaPbO3", "fit": 1}, "method": "One abrupt interface between two stoichiometric slabs in vacuum, at 0 K, with the film strained to the substrate. Indices are on the axes of each space group's standard setting. Each crystal was relaxed beforehand in r²SCAN+rVV10 in VASP. The learned potential PET-MAD ranked its faces and endings, and with D3 chose the arrangement, and but for magnetic metals and some other magnets set the film's thinning and inner displacements and each slab's far face, which DFT holds as they are. r²SCAN+rVV10 in our DFT code (PAW, 480 eV, dipole correction) relaxed up to 6 Å on each side of the interface, and the same atoms of each slab alone, for up to three pairs of endings. The values are those of the pair with the highest work of separation less the cost of its two cuts, which is the potential's less what the bare slabs gain in DFT. Band edges are those of the unstrained bulk crystals in HSE06, plus any spin–orbit shift from r²SCAN in VASP, lined up by the atoms' potentials in each slab's middle, and followed to the interface along any field there.", "check_against_measurements": {"summary": "The valence offsets were compared with published measurements on 103 pairs, whatever face was measured, and the conduction offsets on 40, many of them derived from measured gaps. They were 0.91 and 0.93 eV off (root mean square). Half of the valence offsets were within 0.38 eV, but 19 missed by over 1 eV, and the worst by 3.9 eV. Sorted afterwards, those with a face that is said to be made neutral by a partly filled plane, or with a warning of a field, did no better than predicting no change, and those with a gap of over 6 eV were about 1.2 eV off. The work and the dipole are unchecked. About a fifth of the library was added after this comparison: most of its magnets, ordered alloys and semimetals, every crystal of over 24 atoms, and those with Pr, Nd or a noble gas.", "properties": {"valence offset": {"bar": "missed, with a mean error in a change of 0.92 eV, against a bar of 0.35 and 1.76 for predicting no change", "least_change_taken_as_resolved": "0.95 eV"}, "conduction offset": {"bar": "missed, with a mean error in a change of 0.70 eV, against a bar of 0.35 and 1.42 for predicting no change", "least_change_taken_as_resolved": "0.95 eV"}}}, "known_limit": "Where our DFT code holds a lanthanide's 4f shell in the core, it uses pslibrary's PAW files with an added f projector. That projector was set by agreement with VASP, so a repeat in VASP isn't wholly independent. Our DFT code often warns that a k-mesh, which is shifted off Γ, lacks the crystal's symmetry. For 107 bulk crystals with that warning, the HSE06 gaps were within 0.1 eV of VASP's. Its effect on the slabs is untested.", "warnings": ["Spin–orbit coupling may close or invert BaPbO₃'s gap, which these edges don't allow for, so they may be out by a few tenths of an eV.", "The 4f electrons of Lu are held in the core, as for a trivalent atom, by pslibrary's PAW files with an added f projector that was set by agreement with VASP.", "Nothing tests how far the two crystals would react in time, or whether this interface could be grown. Other faces, endings or oxygen contents can give very different values."], "caution": "Some of these results are doubtful; see the notes after them.", "substrate": {"formula": "KLuS2", "space_group": "R-3m", "lattice_lengths_A": [3.928, 3.928, 21.756], "face": "(10-14)", "cells_in_the_ending": 1, "outer_planes_before_relaxing": "KLuS, S at 0.4 Å, KLuS at 3.0 Å", "on_the_relaxed_bare_face": "each element's outermost atom lies at a depth of 0.0 Å for K, 0.0 Å for S and 0.5 Å for Lu", "hse06_gap_eV": 3.28, "r2scan_rvv10_gap_without_spin_orbit_coupling_eV": 2.74, "spin_orbit_coupling_included": true, "bare_ionisation_energy_eV": 5.31, "bare_electron_affinity_eV": 2.03}, "film": {"formula": "BaPbO3", "space_group": "Imma", "lattice_lengths_A": [6.028, 8.507, 6.11], "face": "(121)", "cells_in_the_ending": 1, "outer_planes_before_relaxing": "O₂, Ba₂Pb₂O at 1.3 Å, O at 1.5 Å, O₂ at 2.6 Å", "on_the_relaxed_bare_face": "each element's outermost atom lies at a depth of 0.0 Å for O, 1.0 Å for Ba and 1.2 Å for Pb", "note": "The lattice lengths are the unstrained crystal's, and the bare levels the strained film's.", "hse06_gap_eV": 0.52, "r2scan_rvv10_gap_without_spin_orbit_coupling_eV": 0.3, "spin_orbit_coupling_included": true, "bare_ionisation_energy_eV": 7.02, "bare_electron_affinity_eV": 6.5}, "fit": "2 cells of BaPbO₃(121) on 3 of KLuS₂(10-14), with [10-1] along [20-2-1], in 100.8 Å² and 244 atoms; the film is strained by −0.2% and −2.6% in the plane and +1.4% along its normal", "values": {"valence_offset_eV": -0.83, "conduction_offset_eV": -3.59, "work_of_separation_J_per_m2": 1.21, "shortest_distance_across_A": 1.65, "interface_dipole_eV": 0.88, "alignment": "a broken gap (type III), with the lower conduction edge in BaPbO₃ and the higher valence edge in KLuS₂"}, "standard_errors": {"valence_offset_eV": 0.2, "conduction_offset_eV": 0.2, "interface_dipole_eV": 0.2}, "definitions": {"valence_offset_eV": "The film's valence edge less the substrate's.", "conduction_offset_eV": "The film's conduction edge less the substrate's.", "work_of_separation_J_per_m2": "The energy to part the interface into two relaxed slabs, with the film still strained.", "shortest_distance_across_A": "The shortest distance between an atom of the substrate and one of the film.", "interface_dipole_eV": "How far joining raises the film's levels against the substrate's, from where a common vacuum level puts them.", "standard_errors": "Rough allowances for tied endings, a field in a slab, charge in r²SCAN's bands or a semimetal's gap on the k-mesh. They aren't statistical, and leave out the method's own error."}, "search": ["the learned potential PET-MAD, with D3's dispersion, relaxed 32 placings, and has a work of separation of 1.34 J/m² for this one", "KLuS₂ ends, before relaxing and in one cell of its face, in KLuS, S at 0.4 Å, KLuS at 3.0 Å", "BaPbO₃ ends, before relaxing and in one cell of its face, in O₂, Ba₂Pb₂O at 1.3 Å, O at 1.5 Å, O₂ at 2.6 Å"], "other_endings": [], "bonding": "shortest distance across 1.65 Å (O–S, the film's atom first); contacts within 1.17 times their covalent radii and 0.7 Å of both atoms' shortest: O–S 2.0 per nm² at 1.65–1.68 Å, O–Lu 4.0 per nm² at 2.07–2.20 Å", "structure": {"cell_A": [[0.0, 8.554, 0.0], [-11.785, 0.0, 0.0], [0.0, 0.0, 57.6]], "symbols": "S K Lu S S K Lu S S K Lu S S K Lu S S K Lu S S K Lu S S K Lu S S K Lu S S K Lu S S K Lu S S K Lu S S K Lu S S K Lu S S K Lu S S K Lu S S K Lu S S K Lu S S K Lu S S K Lu S S K Lu S S K Lu S O O O Ba Pb Pb Ba O O O O O O Ba Pb Pb Ba O O O O O O Ba Pb Pb Ba O O O O O O Ba Pb Pb Ba O O O O O O Ba Pb Pb Ba O O O O O O Ba Pb Pb Ba O O O O O O Ba Pb Pb Ba O O O O O O Ba Pb Pb Ba O O O O O O Ba Pb Pb Ba O O O O O O Ba Pb Pb Ba O O O O O O Ba Pb Pb Ba O O O O O O Ba Pb Pb Ba O O O O O O Ba Pb Pb Ba O O O O O O Ba Pb Pb Ba O O O O O O Ba Pb Pb Ba O O O O O O Ba Pb Pb Ba O O O", "substrate_atoms": 84, "positions_from_the_learned_potential_A": [[-5.89, 0.16, 7.01], [-3.92, 6.21, 7.02], [-3.93, 1.85, 7.44], [-5.89, 3.73, 7.39], [-3.93, 1.95, 10.01], [-5.89, 8.04, 10.07], [-5.89, 3.83, 10.08], [-3.93, 5.65, 10.26], [-5.89, 3.78, 12.79], [-3.93, 1.34, 12.98], [-3.93, 5.62, 12.98], [-5.89, 7.45, 13.17], [-3.93, 5.59, 15.67], [-5.89, 3.14, 15.86], [-5.89, 7.42, 15.86], [-3.93, 0.7, 16.06], [-5.89, 7.39, 18.56], [-3.93, 4.95, 18.75], [-3.93, 0.67, 18.75], [-5.89, 2.5, 18.94], [-3.94, 0.62, 21.41], [-5.87, 6.71, 21.65], [-5.88, 2.5, 21.69], [-3.93, 4.29, 21.82], [-5.87, 2.44, 24.36], [-7.88, 0.18, 24.81], [-7.96, 4.11, 24.6], [-6.06, 6.1, 24.71], [-1.96, 0.16, 7.01], [-11.78, 6.21, 7.02], [-11.78, 1.85, 7.44], [-1.96, 3.73, 7.39], [-11.78, 1.95, 10.01], [-1.96, 8.04, 10.07], [-1.96, 3.83, 10.08], [-11.78, 5.65, 10.26], [-1.96, 3.78, 12.79], [-0.0, 1.34, 12.98], [-0.0, 5.62, 12.98], [-1.96, 7.45, 13.17], [-0.0, 5.59, 15.67], [-1.96, 3.14, 15.86], [-1.96, 7.42, 15.86], [-0.0, 0.7, 16.06], [-1.96, 7.39, 18.56], [-0.0, 4.95, 18.75], [-0.0, 0.67, 18.75], [-1.96, 2.5, 18.94], [-0.01, 0.61, 21.4], [-1.97, 6.71, 21.68], [-1.97, 2.5, 21.63], [-11.77, 4.33, 21.76], [-1.9, 2.34, 24.2], [-3.92, 8.54, 24.44], [-3.8, 4.13, 24.82], [-2.04, 6.1, 24.68], [-9.82, 0.16, 7.01], [-7.85, 6.21, 7.02], [-7.86, 1.85, 7.44], [-9.82, 3.73, 7.39], [-7.85, 1.95, 10.01], [-9.82, 8.04, 10.07], [-9.82, 3.83, 10.08], [-7.86, 5.65, 10.26], [-9.82, 3.78, 12.79], [-7.86, 1.34, 12.98], [-7.86, 5.62, 12.98], [-9.82, 7.45, 13.17], [-7.86, 5.59, 15.67], [-9.82, 3.14, 15.86], [-9.82, 7.42, 15.86], [-7.86, 0.7, 16.06], [-9.82, 7.39, 18.56], [-7.86, 4.95, 18.75], [-7.86, 0.67, 18.75], [-9.82, 2.5, 18.94], [-7.84, 0.62, 21.44], [-9.82, 6.8, 21.65], [-9.85, 2.46, 21.65], [-7.89, 4.31, 21.81], [-9.95, 2.38, 24.25], [-0.07, 0.0, 24.67], [-0.12, 4.28, 24.57], [-9.85, 6.21, 24.7], [-8.34, 7.56, 50.59], [-0.19, 3.41, 50.57], [-10.02, 1.24, 49.63], [-7.22, 1.24, 49.65], [-9.99, 7.65, 49.4], [-10.31, 3.35, 49.39], [-7.19, 5.51, 49.47], [-10.2, 5.5, 49.2], [-8.44, 3.29, 48.32], [-0.05, 7.83, 48.34], [-11.34, 3.16, 47.54], [-8.94, 7.7, 47.54], [-1.17, 5.49, 46.71], [-10.14, 5.5, 46.39], [-7.21, 3.35, 46.41], [-7.17, 7.62, 46.41], [-10.13, 1.2, 46.32], [-7.29, 1.2, 46.18], [-11.38, 7.56, 45.08], [-8.84, 3.61, 45.06], [-8.45, 7.32, 44.65], [-0.02, 3.36, 44.63], [-9.94, 1.17, 43.59], [-7.16, 1.19, 43.36], [-10.11, 7.59, 43.33], [-10.11, 3.31, 43.33], [-7.16, 5.43, 43.3], [-10.28, 5.45, 43.06], [-8.41, 3.25, 42.02], [-11.76, 7.86, 42.0], [-11.37, 3.01, 41.59], [-8.84, 7.61, 41.57], [-1.08, 5.42, 40.52], [-10.08, 5.44, 40.29], [-7.14, 3.28, 40.26], [-7.14, 7.56, 40.26], [-10.08, 1.12, 40.23], [-7.3, 1.14, 40.0], [-11.33, 7.5, 38.95], [-8.79, 3.55, 38.93], [-8.4, 7.26, 38.52], [-11.76, 3.3, 38.51], [-9.89, 1.12, 37.46], [-7.11, 1.13, 37.23], [-10.06, 7.53, 37.2], [-10.06, 3.25, 37.2], [-7.11, 5.37, 37.17], [-10.23, 5.39, 36.94], [-8.36, 3.2, 35.89], [-11.71, 7.8, 35.87], [-11.32, 2.95, 35.46], [-8.78, 7.55, 35.44], [-1.02, 5.36, 34.4], [-10.03, 5.38, 34.16], [-7.09, 3.22, 34.14], [-7.08, 7.5, 34.13], [-10.03, 1.06, 34.11], [-7.25, 1.08, 33.87], [-11.28, 7.45, 32.83], [-8.74, 3.49, 32.81], [-8.35, 7.2, 32.4], [-11.7, 3.24, 32.38], [-9.93, 1.05, 31.32], [-7.09, 1.03, 31.12], [-9.99, 7.47, 31.05], [-10.03, 3.18, 31.06], [-7.06, 5.29, 31.19], [-10.12, 5.31, 30.74], [-8.47, 2.87, 29.59], [-11.64, 7.65, 29.67], [-11.38, 2.95, 29.27], [-8.74, 7.68, 29.25], [-0.05, 4.17, 26.64], [-9.91, 5.26, 28.05], [-7.03, 3.2, 28.04], [-7.03, 7.4, 27.91], [-9.95, 1.13, 28.03], [-6.9, 1.2, 27.49], [-9.83, 7.18, 26.06], [-8.42, 3.75, 26.56], [-2.45, 7.56, 50.59], [-6.08, 3.41, 50.57], [-4.13, 1.24, 49.63], [-1.33, 1.24, 49.65], [-4.1, 7.65, 49.4], [-4.42, 3.35, 49.39], [-1.3, 5.51, 49.47], [-4.31, 5.5, 49.2], [-2.55, 3.29, 48.32], [-5.94, 7.83, 48.34], [-5.45, 3.16, 47.54], [-3.05, 7.7, 47.54], [-7.06, 5.49, 46.71], [-4.25, 5.5, 46.39], [-1.32, 3.35, 46.41], [-1.28, 7.62, 46.41], [-4.24, 1.2, 46.32], [-1.4, 1.2, 46.18], [-5.49, 7.56, 45.08], [-2.95, 3.61, 45.06], [-2.56, 7.32, 44.65], [-5.92, 3.36, 44.63], [-4.05, 1.17, 43.59], [-1.27, 1.19, 43.36], [-4.22, 7.59, 43.33], [-4.22, 3.31, 43.33], [-1.27, 5.43, 43.3], [-4.38, 5.45, 43.06], [-2.52, 3.25, 42.02], [-5.87, 7.86, 42.0], [-5.48, 3.01, 41.59], [-2.94, 7.61, 41.57], [-6.97, 5.42, 40.52], [-4.19, 5.44, 40.29], [-1.25, 3.28, 40.26], [-1.24, 7.56, 40.26], [-4.19, 1.12, 40.23], [-1.41, 1.14, 40.0], [-5.44, 7.5, 38.95], [-2.9, 3.55, 38.93], [-2.51, 7.26, 38.52], [-5.86, 3.3, 38.51], [-4.0, 1.12, 37.46], [-1.22, 1.13, 37.23], [-4.17, 7.53, 37.2], [-4.16, 3.25, 37.2], [-1.22, 5.37, 37.17], [-4.33, 5.39, 36.94], [-2.47, 3.2, 35.89], [-5.82, 7.8, 35.87], [-5.43, 2.95, 35.46], [-2.89, 7.55, 35.44], [-6.92, 5.36, 34.4], [-4.14, 5.38, 34.16], [-1.19, 3.22, 34.14], [-1.19, 7.5, 34.13], [-4.14, 1.06, 34.11], [-1.36, 1.08, 33.87], [-5.39, 7.45, 32.83], [-2.85, 3.49, 32.81], [-2.45, 7.2, 32.4], [-5.81, 3.24, 32.38], [-3.82, 1.08, 31.16], [-1.1, 1.05, 31.13], [-4.11, 7.49, 31.08], [-4.1, 3.21, 31.12], [-1.14, 5.31, 31.18], [-4.29, 5.34, 30.94], [-2.42, 3.4, 29.64], [-5.68, 7.78, 29.63], [-5.35, 2.89, 29.39], [-2.83, 7.44, 29.22], [-6.87, 5.21, 28.58], [-4.18, 5.29, 28.31], [-1.31, 3.04, 27.83], [-1.11, 7.36, 27.89], [-4.15, 1.07, 28.17], [-1.15, 0.96, 27.46], [-5.11, 5.52, 25.95], [-3.24, 3.39, 26.78]], "relaxed_positions_A": [[-5.89, 0.16, 7.01], [-3.92, 6.21, 7.02], [-3.93, 1.85, 7.44], [-5.89, 3.73, 7.39], [-3.93, 1.95, 10.01], [-5.89, 8.04, 10.07], [-5.89, 3.83, 10.08], [-3.93, 5.65, 10.26], [-5.89, 3.78, 12.79], [-3.93, 1.34, 12.98], [-3.93, 5.62, 12.98], [-5.89, 7.45, 13.17], [-3.93, 5.59, 15.67], [-5.89, 3.14, 15.86], [-5.89, 7.42, 15.86], [-3.93, 0.7, 16.06], [-5.89, 7.39, 18.56], [-3.93, 4.95, 18.75], [-3.93, 0.67, 18.75], [-5.89, 2.5, 18.94], [-3.96, 0.64, 21.44], [-5.94, 6.72, 21.67], [-5.89, 2.5, 21.67], [-3.94, 4.29, 21.95], [-5.86, 2.47, 24.45], [-7.93, 0.21, 24.67], [-8.02, 4.0, 24.63], [-6.37, 6.14, 24.97], [-1.96, 0.16, 7.01], [-11.78, 6.21, 7.02], [-11.78, 1.85, 7.44], [-1.96, 3.73, 7.39], [-11.78, 1.95, 10.01], [-1.96, 8.04, 10.07], [-1.96, 3.83, 10.08], [-11.78, 5.65, 10.26], [-1.96, 3.78, 12.79], [0.0, 1.34, 12.98], [0.0, 5.62, 12.98], [-1.96, 7.45, 13.17], [0.0, 5.59, 15.67], [-1.96, 3.14, 15.86], [-1.96, 7.42, 15.86], [0.0, 0.7, 16.06], [-1.96, 7.39, 18.56], [0.0, 4.95, 18.75], [0.0, 0.67, 18.75], [-1.96, 2.5, 18.94], [-0.02, 0.62, 21.41], [-1.98, 6.73, 21.64], [-1.98, 2.48, 21.61], [-11.78, 4.33, 21.79], [-1.87, 2.28, 24.23], [-4.01, 8.4, 24.43], [-3.72, 4.06, 24.79], [-1.97, 6.09, 24.74], [-9.82, 0.16, 7.01], [-7.85, 6.21, 7.02], [-7.86, 1.85, 7.44], [-9.82, 3.73, 7.39], [-7.85, 1.95, 10.01], [-9.82, 8.04, 10.07], [-9.82, 3.83, 10.08], [-7.86, 5.65, 10.26], [-9.82, 3.78, 12.79], [-7.86, 1.34, 12.98], [-7.86, 5.62, 12.98], [-9.82, 7.45, 13.17], [-7.86, 5.59, 15.67], [-9.82, 3.14, 15.86], [-9.82, 7.42, 15.86], [-7.86, 0.7, 16.06], [-9.82, 7.39, 18.56], [-7.86, 4.95, 18.75], [-7.86, 0.67, 18.75], [-9.82, 2.5, 18.94], [-7.85, 0.65, 21.47], [-9.82, 6.78, 21.61], [-9.86, 2.46, 21.6], [-7.91, 4.29, 21.9], [-10.01, 2.35, 24.23], [-0.04, -0.07, 24.53], [-0.1, 4.24, 24.51], [-9.76, 6.22, 24.76], [-8.3, 7.56, 50.5], [-0.15, 3.42, 50.48], [-9.98, 1.25, 49.54], [-7.18, 1.24, 49.56], [-9.95, 7.66, 49.31], [-10.27, 3.35, 49.3], [-7.15, 5.51, 49.38], [-10.16, 5.5, 49.11], [-8.4, 3.3, 48.23], [-0.01, 7.83, 48.25], [-11.3, 3.17, 47.45], [-8.9, 7.7, 47.45], [-1.13, 5.49, 46.62], [-10.1, 5.5, 46.3], [-7.17, 3.35, 46.32], [-7.13, 7.62, 46.32], [-10.09, 1.2, 46.23], [-7.25, 1.2, 46.09], [-11.34, 7.56, 44.99], [-8.8, 3.61, 44.97], [-8.41, 7.32, 44.56], [0.02, 3.36, 44.54], [-9.9, 1.18, 43.5], [-7.12, 1.19, 43.27], [-10.07, 7.59, 43.24], [-10.07, 3.31, 43.24], [-7.12, 5.43, 43.21], [-10.24, 5.45, 42.98], [-8.37, 3.26, 41.93], [-11.73, 7.86, 41.91], [-11.33, 3.02, 41.5], [-8.8, 7.61, 41.48], [-1.04, 5.42, 40.43], [-10.04, 5.44, 40.2], [-7.1, 3.28, 40.17], [-7.1, 7.56, 40.17], [-10.04, 1.13, 40.14], [-7.27, 1.14, 39.91], [-11.29, 7.51, 38.86], [-8.75, 3.56, 38.84], [-8.36, 7.26, 38.43], [-11.72, 3.31, 38.42], [-9.85, 1.12, 37.37], [-7.07, 1.14, 37.14], [-10.02, 7.53, 37.11], [-10.02, 3.26, 37.11], [-7.07, 5.37, 37.08], [-10.19, 5.39, 36.85], [-8.32, 3.2, 35.8], [-11.67, 7.8, 35.78], [-11.28, 2.96, 35.37], [-8.74, 7.55, 35.35], [-0.99, 5.37, 34.31], [-9.99, 5.38, 34.07], [-7.05, 3.23, 34.05], [-7.04, 7.5, 34.04], [-9.99, 1.07, 34.02], [-7.21, 1.09, 33.78], [-11.24, 7.45, 32.74], [-8.7, 3.5, 32.72], [-8.31, 7.21, 32.31], [-11.66, 3.25, 32.29], [-9.92, 1.06, 31.2], [-7.05, 1.03, 31.01], [-9.96, 7.47, 30.96], [-9.99, 3.19, 30.97], [-7.04, 5.28, 31.06], [-10.01, 5.31, 30.72], [-8.38, 2.93, 29.57], [-11.64, 7.51, 29.64], [-11.33, 3.04, 29.21], [-8.71, 7.71, 29.19], [0.01, 4.16, 26.59], [-9.87, 5.27, 28.0], [-7.0, 3.19, 27.95], [-7.05, 7.44, 27.83], [-9.92, 1.22, 27.86], [-6.85, 1.13, 27.57], [-9.81, 7.23, 26.1], [-8.54, 3.51, 26.57], [-2.41, 7.56, 50.5], [-6.04, 3.42, 50.48], [-4.09, 1.25, 49.54], [-1.29, 1.24, 49.56], [-4.06, 7.66, 49.31], [-4.38, 3.35, 49.3], [-1.26, 5.51, 49.38], [-4.27, 5.5, 49.11], [-2.51, 3.3, 48.23], [-5.9, 7.83, 48.25], [-5.41, 3.17, 47.45], [-3.01, 7.7, 47.45], [-7.02, 5.49, 46.62], [-4.21, 5.5, 46.3], [-1.28, 3.35, 46.32], [-1.24, 7.62, 46.32], [-4.2, 1.2, 46.23], [-1.36, 1.2, 46.09], [-5.45, 7.56, 44.99], [-2.91, 3.61, 44.97], [-2.52, 7.32, 44.56], [-5.88, 3.36, 44.54], [-4.01, 1.18, 43.5], [-1.23, 1.19, 43.27], [-4.18, 7.59, 43.24], [-4.18, 3.31, 43.24], [-1.23, 5.43, 43.21], [-4.35, 5.45, 42.98], [-2.48, 3.26, 41.93], [-5.83, 7.86, 41.91], [-5.44, 3.02, 41.5], [-2.9, 7.61, 41.48], [-6.93, 5.42, 40.43], [-4.15, 5.44, 40.2], [-1.21, 3.28, 40.17], [-1.2, 7.56, 40.17], [-4.15, 1.13, 40.14], [-1.37, 1.14, 39.91], [-5.4, 7.51, 38.86], [-2.86, 3.56, 38.84], [-2.47, 7.26, 38.43], [-5.82, 3.31, 38.42], [-3.96, 1.12, 37.37], [-1.18, 1.14, 37.14], [-4.13, 7.53, 37.11], [-4.12, 3.26, 37.11], [-1.18, 5.37, 37.08], [-4.29, 5.39, 36.85], [-2.43, 3.2, 35.8], [-5.78, 7.8, 35.78], [-5.39, 2.96, 35.37], [-2.85, 7.55, 35.35], [-6.88, 5.37, 34.31], [-4.1, 5.38, 34.07], [-1.15, 3.23, 34.05], [-1.15, 7.5, 34.04], [-4.1, 1.07, 34.02], [-1.32, 1.09, 33.78], [-5.35, 7.45, 32.74], [-2.81, 3.5, 32.72], [-2.41, 7.21, 32.31], [-5.77, 3.25, 32.29], [-3.83, 1.08, 31.03], [-1.06, 1.05, 30.98], [-4.06, 7.48, 30.99], [-4.05, 3.22, 31.04], [-1.08, 5.33, 31.07], [-4.25, 5.35, 30.88], [-2.37, 3.39, 29.59], [-5.63, 7.71, 29.53], [-5.33, 2.97, 29.33], [-2.78, 7.42, 29.15], [-6.87, 5.25, 28.36], [-4.19, 5.33, 28.22], [-1.29, 3.09, 27.76], [-1.07, 7.37, 27.8], [-4.09, 1.09, 28.12], [-1.1, 1.0, 27.64], [-4.96, 5.65, 25.68], [-3.22, 3.4, 26.78]], "largest_force_eV_per_A": 0.061}, "notes_on_the_results": {"warnings": ["The slab of BaPbO₃ carries a field, by which its levels are put 0.15 eV lower at the interface than in its middle. The values are less sure for that.", "In r²SCAN's narrower gaps the two crystals' bands overlap, so charge that passes between them may make the offsets too small.", "The joined cell has rearranged, moving an atom of O in BaPbO₃ by 2.2 Å, and another search could end elsewhere.", "The crystals have begun to react or mix, and the values include that. These atoms have lost at least half of their shortest bonds to their own crystal, and are bonded to the other: 1 O of BaPbO₃ (from Pb to Lu) and 2 O of BaPbO₃ (from Pb to S)."]}, "run_times": ["structure search with the learned potential PET-MAD and D3 (244 atoms): 663 s on 16 vCPUs (AMD EPYC).", "r²SCAN+rVV10 potentials and edges of a bulk crystal in our DFT code (4 atoms): 3 s on 16 vCPUs (AMD EPYC).", "HSE06 band edges of a bulk crystal in our DFT code (4 atoms): 24 s on 16 vCPUs (AMD EPYC).", "r²SCAN+rVV10 potentials and edges of a bulk crystal in our DFT code (10 atoms): 17 s on 16 vCPUs (AMD EPYC).", "HSE06 band edges of a bulk crystal in our DFT code (10 atoms): 14 s on 16 vCPUs (Intel Xeon).", "r²SCAN+rVV10 relaxation of a slab in our DFT code, 3 runs (84 to 244 atoms): 280 to 6,627 s each on 16 vCPUs (Intel Xeon).", "r²SCAN+rVV10 single point of a slab in our DFT code (244 atoms): 1,864 s on 60 vCPUs (Intel Xeon).", "r²SCAN+rVV10 single point of a slab in our DFT code (84 atoms): 262 s on 16 vCPUs (Intel Xeon).", "r²SCAN+rVV10 relaxation of a slab in our DFT code (160 atoms): 141 s on 16 vCPUs (AMD EPYC).", "r²SCAN+rVV10 single point of a slab in our DFT code (160 atoms): 339 s on 16 vCPUs (Intel Xeon)."]}